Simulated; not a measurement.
{"material": "P-4m2 Si₃Ge(110) [diamond structure (100)] on Pbam Ca₂SnO₄(010)", "family": "junctions of semiconductors and insulators", "design": {"substrate": "Ca2SnO4", "film": "Si3Ge", "fit": 1}, "method": "One abrupt interface between two stoichiometric slabs in vacuum, at 0 K, with the film strained to the substrate. Indices are on the axes of each space group's standard setting. Each crystal was relaxed beforehand in r²SCAN+rVV10 in VASP. The learned potential PET-MAD ranked its faces and endings, and with D3 chose the arrangement, and but for magnetic metals and some other magnets set the film's thinning and inner displacements and each slab's far face, which DFT holds as they are. r²SCAN+rVV10 in our DFT code (PAW, 480 eV, dipole correction) relaxed up to 6 Å on each side of the interface, and the same atoms of each slab alone, for up to three pairs of endings. The values are those of the pair with the highest work of separation less the cost of its two cuts, which is the potential's less what the bare slabs gain in DFT. Band edges are those of the unstrained bulk crystals in HSE06, plus any spin–orbit shift from r²SCAN in VASP, lined up by the atoms' potentials in each slab's middle, and followed to the interface along any field there.", "check_against_measurements": {"summary": "The valence offsets were compared with published measurements on 103 pairs, whatever face was measured, and the conduction offsets on 40, many of them derived from measured gaps. They were 0.91 and 0.93 eV off (root mean square). Half of the valence offsets were within 0.38 eV, but 19 missed by over 1 eV, and the worst by 3.9 eV. Sorted afterwards, those with a face that is said to be made neutral by a partly filled plane, or with a warning of a field, did no better than predicting no change, and those with a gap of over 6 eV were about 1.2 eV off. The work and the dipole are unchecked. About a fifth of the library was added after this comparison: most of its magnets, ordered alloys and semimetals, every crystal of over 24 atoms, and those with Pr, Nd or a noble gas.", "properties": {"valence offset": {"bar": "missed, with a mean error in a change of 0.92 eV, against a bar of 0.35 and 1.76 for predicting no change", "least_change_taken_as_resolved": "0.95 eV"}, "conduction offset": {"bar": "missed, with a mean error in a change of 0.70 eV, against a bar of 0.35 and 1.42 for predicting no change", "least_change_taken_as_resolved": "0.95 eV"}}}, "warnings": ["Under this face, Si₃Ge's ordered cell has planes with unlike shares of Si and Ge, where a random alloy's are alike. So its bare levels and the values belong to this ordering and ending, and needn't be the alloy's.", "Si₃Ge is a small ordered cell, which stands for a crystal whose mixed atoms are usually disordered. Its gap and band edges may differ from a random one's by a few tenths of an eV.", "Nothing tests how far the two crystals would react in time, or whether this interface could be grown. Other faces, endings or oxygen contents can give very different values."], "caution": "Some of these results are doubtful; see the notes after them.", "substrate": {"formula": "Ca2SnO4", "space_group": "Pbam", "lattice_lengths_A": [5.748, 9.68, 3.268], "face": "(010)", "cells_in_the_ending": 1, "outer_planes_before_relaxing": "O, Sn at 0.5 Å, O at 1.0 Å, CaO at 2.3 Å", "on_the_relaxed_bare_face": "each element's outermost atom lies at a depth of 0.0 Å for O, 0.6 Å for Sn and 2.2 Å for Ca", "hse06_gap_eV": 4.47, "r2scan_rvv10_gap_without_spin_orbit_coupling_eV": 3.46, "spin_orbit_coupling_included": true, "bare_ionisation_energy_eV": 7.9, "bare_electron_affinity_eV": 3.43}, "film": {"formula": "Si3Ge", "space_group": "P-4m2", "lattice_lengths_A": [3.868, 3.868, 5.496], "face": "(110)", "cells_in_the_ending": 1, "outer_planes_before_relaxing": "Si, SiGe at 1.4 Å, Si₂ at 2.7 Å (the cut goes through a plane of Si₂, and leaves it partly filled, with Si)", "on_the_relaxed_bare_face": "each element's outermost atom lies at a depth of 0.0 Å for Si and 1.1 Å for Ge", "note": "The lattice lengths are the unstrained crystal's, and the bare levels the strained film's.", "hse06_gap_eV": 0.82, "r2scan_rvv10_gap_without_spin_orbit_coupling_eV": 0.47, "spin_orbit_coupling_included": true, "bare_ionisation_energy_eV": 5.01, "bare_electron_affinity_eV": 4.19}, "fit": "3 cells of Si₃Ge(110) on 5 of Ca₂SnO₄(010), with [001] along [100], in 93.9 Å² and 260 atoms; the film is strained by +4.6% and −0.4% in the plane and −1.7% along its normal", "values": {"valence_offset_eV": 3.21, "conduction_offset_eV": -0.44, "work_of_separation_J_per_m2": 2.73, "shortest_distance_across_A": 1.64, "interface_dipole_eV": 0.32, "alignment": "straddling (type I), with the lower conduction edge in Si₃Ge and the higher valence edge in Si₃Ge"}, "standard_errors": {}, "definitions": {"valence_offset_eV": "The film's valence edge less the substrate's.", "conduction_offset_eV": "The film's conduction edge less the substrate's.", "work_of_separation_J_per_m2": "The energy to part the interface into two relaxed slabs, with the film still strained.", "shortest_distance_across_A": "The shortest distance between an atom of the substrate and one of the film.", "interface_dipole_eV": "How far joining raises the film's levels against the substrate's, from where a common vacuum level puts them."}, "search": ["the learned potential PET-MAD, with D3's dispersion, relaxed 48 placings of 3 pairs of endings, and has a work of separation of 2.72 J/m² for this one", "Ca₂SnO₄ ends, before relaxing and in one cell of its face, in O, Sn at 0.5 Å, O at 1.0 Å, CaO at 2.3 Å", "Si₃Ge ends, before relaxing and in one cell of its face, in Si, SiGe at 1.4 Å, Si₂ at 2.7 Å (the cut goes through a plane of Si₂, and leaves it partly filled, with Si)", "Si₃Ge's indices are on its ordered cell's axes, and its (110) is the (100) face of its parent diamond structure", "the far face of Si₃Ge, away from the interface, is capped with hydrogen, which the count of atoms includes"], "other_endings": ["in the same DFT with Ca₂SnO₄ ending in CaO, CaO at 1.3 Å, O at 2.6 Å, which ranks 1.15 J/m² behind: valence offset +4.19 eV, conduction offset +0.54 eV, dipole +3.15 eV and work of separation 1.58 J/m², with a bare ionisation energy of 6.05 eV for Ca₂SnO₄ and Si–O nearest across (its joined cell's furthest atom, of O, moved 1.44 Å; less sure, for a field in a slab, a rearranged joined cell and a rearranged bare slab)", "in the same DFT with Ca₂SnO₄ ending in CaO, O at 1.4 Å, Sn at 1.9 Å, O at 2.3 Å, which ranks 1.43 J/m² behind: valence offset +3.92 eV, conduction offset +0.27 eV, dipole +2.93 eV and work of separation 1.30 J/m², with a bare ionisation energy of 6.00 eV for Ca₂SnO₄ and Si–O nearest across (its joined cell's furthest atom, of Ca, moved 0.74 Å; less sure, for a field in a slab and a rearranged bare slab)"], "bonding": "shortest distance across 1.64 Å (Si–O, the film's atom first); contacts within 1.17 times their covalent radii and 0.7 Å of both atoms' shortest: Si–O 8.5 per nm² at 1.64–1.72 Å, Ge–Sn 3.2 per nm² at 2.70–2.73 Å, Si–Sn 1.1 per nm² at 2.79 Å", "structure": {"cell_A": [[0.0, 5.748, 0.0], [-16.34, 0.0, 0.0], [0.0, 0.0, 57.6]], "symbols": "Ca O O Ca O Sn O Ca O O Ca O Sn O Ca O O Ca O Sn O Ca O O Ca O Sn O Ca O O Ca O Sn O Ca O O Ca O Sn O Ca O O Ca O Sn O Ca O O Ca O Sn O Ca O O Ca O Sn O Ca O O Ca O Sn O Ca O O Ca O Sn O Ca O O Ca O Sn O Ca O O Ca O Sn O Ca O O Ca O Sn O Ca O O Ca O Sn O Ca O O Ca O Sn O Ca O O Ca O Sn O Ca O O Ca O Sn O Ca O O Ca O Sn O Ca O O Ca O Sn O Si Ge Si Si Si Ge Si Si Si Ge Si Si Si Ge Si Si Si Ge Si Si Si Ge Si Si Si Ge Si Si Si Ge Si Si Si Ge Si Si H H H H Si Ge Si Si Si Ge Si Si Si Ge Si Si Si Ge Si Si Si Ge Si Si Si Ge Si Si Si Ge Si Si Si Ge Si Si Si Ge Si Si H H H H Si Ge Si Si Si Ge Si Si Si Ge Si Si Si Ge Si Si Si Ge Si Si Si Ge Si Si Si Ge Si Si Si Ge Si Si Si Ge Si Si H H H H", "substrate_atoms": 140, "positions_from_the_learned_potential_A": [[-13.07, 2.17, 7.05], [-11.44, 0.71, 7.04], [-11.44, 3.59, 8.02], [-13.07, 5.29, 8.17], [-13.07, 1.56, 9.49], [-11.44, 2.86, 9.93], [-13.07, 4.16, 10.4], [-13.07, 0.4, 11.68], [-11.44, 2.09, 11.8], [-11.44, 4.96, 12.89], [-13.07, 3.28, 13.01], [-13.07, 1.31, 14.29], [-11.44, 0.0, 14.77], [-13.07, 4.44, 15.24], [-13.07, 2.47, 16.52], [-11.44, 0.79, 16.64], [-11.44, 3.66, 17.73], [-13.07, 5.35, 17.85], [-13.07, 1.57, 19.13], [-11.44, 2.87, 19.61], [-13.1, 4.18, 20.1], [-13.07, 0.44, 21.22], [-11.47, 2.09, 21.47], [-11.45, 5.05, 22.47], [-13.05, 3.43, 22.56], [-11.73, 2.59, 24.25], [-11.45, 0.41, 24.2], [-13.81, 3.83, 25.0], [-9.8, 2.17, 7.05], [-8.17, 0.71, 7.04], [-8.17, 3.59, 8.02], [-9.8, 5.29, 8.17], [-9.8, 1.56, 9.49], [-8.17, 2.86, 9.93], [-9.8, 4.16, 10.4], [-9.8, 0.4, 11.68], [-8.17, 2.09, 11.8], [-8.17, 4.96, 12.89], [-9.8, 3.28, 13.01], [-9.8, 1.31, 14.29], [-8.17, 0.0, 14.77], [-9.8, 4.44, 15.24], [-9.8, 2.47, 16.52], [-8.17, 0.79, 16.64], [-8.17, 3.66, 17.73], [-9.8, 5.35, 17.85], [-9.8, 1.57, 19.13], [-8.17, 2.87, 19.61], [-9.81, 4.17, 20.06], [-9.76, 0.4, 21.32], [-8.15, 2.09, 21.47], [-8.15, 5.01, 22.55], [-9.81, 3.25, 22.84], [-9.66, 1.15, 23.68], [-8.2, 5.72, 24.49], [-10.06, 4.91, 25.37], [-6.54, 2.17, 7.05], [-4.9, 0.71, 7.04], [-4.9, 3.59, 8.02], [-6.54, 5.29, 8.17], [-6.54, 1.56, 9.49], [-4.9, 2.86, 9.93], [-6.54, 4.16, 10.4], [-6.54, 0.4, 11.68], [-4.9, 2.09, 11.8], [-4.9, 4.96, 12.89], [-6.54, 3.28, 13.01], [-6.54, 1.31, 14.29], [-4.9, 0.0, 14.77], [-6.54, 4.44, 15.24], [-6.54, 2.47, 16.52], [-4.9, 0.79, 16.64], [-4.9, 3.66, 17.73], [-6.54, 5.35, 17.85], [-6.54, 1.57, 19.13], [-4.9, 2.87, 19.61], [-6.53, 4.17, 20.07], [-6.54, 0.39, 21.23], [-4.93, 2.05, 21.47], [-4.98, 4.96, 22.6], [-6.58, 3.34, 22.57], [-5.5, 2.38, 24.47], [-5.11, 0.27, 24.41], [-7.7, 3.68, 24.74], [-3.27, 2.17, 7.05], [-1.63, 0.71, 7.04], [-1.63, 3.59, 8.02], [-3.27, 5.29, 8.17], [-3.27, 1.56, 9.49], [-1.63, 2.86, 9.93], [-3.27, 4.16, 10.4], [-3.27, 0.4, 11.68], [-1.63, 2.09, 11.8], [-1.63, 4.96, 12.89], [-3.27, 3.28, 13.01], [-3.27, 1.31, 14.29], [-1.63, 0.0, 14.77], [-3.27, 4.44, 15.24], [-3.27, 2.47, 16.52], [-1.63, 0.79, 16.64], [-1.63, 3.66, 17.73], [-3.27, 5.35, 17.85], [-3.27, 1.57, 19.13], [-1.63, 2.87, 19.61], [-3.26, 4.17, 20.11], [-3.26, 0.37, 21.4], [-1.61, 2.13, 21.51], [-1.45, 5.08, 22.68], [-3.37, 3.18, 22.83], [-3.35, 1.02, 23.72], [-1.76, 0.07, 24.52], [-2.48, 3.85, 24.91], [-16.34, 2.17, 7.05], [-14.71, 0.71, 7.04], [-14.71, 3.59, 8.02], [-16.34, 5.29, 8.17], [-0.0, 1.56, 9.49], [-14.71, 2.86, 9.93], [-16.34, 4.16, 10.4], [0.0, 0.4, 11.68], [-14.71, 2.09, 11.8], [-14.71, 4.96, 12.89], [0.0, 3.28, 13.01], [0.0, 1.31, 14.29], [-14.71, 0.0, 14.77], [0.0, 4.44, 15.24], [0.0, 2.47, 16.52], [-14.71, 0.79, 16.64], [-14.71, 3.66, 17.73], [0.0, 5.35, 17.85], [0.0, 1.57, 19.13], [-14.71, 2.87, 19.61], [-16.31, 4.18, 20.11], [-16.32, 0.43, 21.3], [-14.7, 2.13, 21.53], [-14.7, 5.19, 22.74], [-0.0, 3.35, 22.72], [-0.66, 1.93, 24.5], [-14.35, 0.02, 24.68], [-16.21, 5.03, 25.34], [-1.19, 5.67, 49.67], [-13.42, 1.31, 48.33], [-16.24, 4.32, 48.28], [-14.83, 5.68, 46.97], [-1.25, 2.85, 47.0], [-16.2, 1.4, 45.64], [-13.49, 4.26, 45.63], [-1.23, 5.67, 44.3], [-14.85, 2.87, 44.29], [-13.49, 1.4, 42.95], [-16.21, 4.27, 42.95], [-14.85, 5.68, 41.6], [-1.23, 2.86, 41.6], [-16.21, 1.4, 40.26], [-13.49, 4.27, 40.26], [-1.23, 5.68, 38.91], [-14.85, 2.86, 38.91], [-13.49, 1.4, 37.57], [-16.21, 4.27, 37.57], [-14.85, 5.68, 36.22], [-1.23, 2.86, 36.22], [-16.21, 1.4, 34.88], [-13.49, 4.27, 34.88], [-1.23, 5.68, 33.54], [-14.85, 2.86, 33.54], [-13.49, 1.4, 32.19], [-16.21, 4.27, 32.19], [-14.84, 5.68, 30.84], [-1.24, 2.86, 30.89], [-16.22, 1.43, 29.53], [-13.47, 4.28, 29.48], [-1.27, 5.67, 28.27], [-14.91, 2.91, 28.15], [-13.58, 1.39, 26.87], [-0.1, 4.2, 26.83], [-1.52, 2.76, 25.68], [-0.31, 0.73, 50.56], [-2.09, 4.84, 50.52], [-14.31, 2.08, 49.31], [-15.39, 3.53, 49.2], [-6.63, 5.67, 49.67], [-2.52, 1.31, 48.33], [-5.35, 4.32, 48.28], [-3.93, 5.68, 46.97], [-6.69, 2.85, 47.0], [-5.31, 1.4, 45.64], [-2.59, 4.26, 45.63], [-6.67, 5.67, 44.3], [-3.96, 2.87, 44.29], [-2.59, 1.4, 42.95], [-5.32, 4.27, 42.95], [-3.96, 5.68, 41.6], [-6.68, 2.86, 41.6], [-5.32, 1.4, 40.26], [-2.59, 4.27, 40.26], [-6.68, 5.68, 38.91], [-3.96, 2.86, 38.91], [-2.59, 1.4, 37.57], [-5.32, 4.27, 37.57], [-3.96, 5.68, 36.22], [-6.68, 2.86, 36.22], [-5.32, 1.4, 34.88], [-2.59, 4.27, 34.88], [-6.68, 5.68, 33.54], [-3.96, 2.86, 33.54], [-2.59, 1.4, 32.19], [-5.32, 4.27, 32.19], [-3.96, 5.68, 30.85], [-6.7, 2.89, 30.85], [-5.31, 1.44, 29.54], [-2.6, 4.23, 29.55], [-6.62, 5.69, 28.21], [-3.94, 2.87, 28.12], [-2.76, 1.13, 26.89], [-5.16, 4.47, 26.83], [-6.51, 3.0, 25.62], [-5.75, 0.73, 50.56], [-7.53, 4.84, 50.52], [-3.42, 2.08, 49.31], [-4.49, 3.53, 49.2], [-12.08, 5.67, 49.67], [-7.97, 1.31, 48.33], [-10.8, 4.32, 48.28], [-9.38, 5.68, 46.97], [-12.14, 2.85, 47.0], [-10.76, 1.4, 45.64], [-8.04, 4.26, 45.63], [-12.12, 5.67, 44.3], [-9.41, 2.87, 44.29], [-8.04, 1.4, 42.95], [-10.76, 4.27, 42.95], [-9.4, 5.68, 41.6], [-12.13, 2.86, 41.6], [-10.76, 1.4, 40.26], [-8.04, 4.27, 40.26], [-12.13, 5.68, 38.91], [-9.4, 2.86, 38.91], [-8.04, 1.4, 37.57], [-10.76, 4.27, 37.57], [-9.4, 5.68, 36.22], [-12.13, 2.86, 36.22], [-10.76, 1.4, 34.88], [-8.04, 4.27, 34.88], [-12.13, 5.68, 33.54], [-9.4, 2.86, 33.54], [-8.04, 1.4, 32.19], [-10.76, 4.27, 32.19], [-9.4, 5.67, 30.82], [-12.12, 2.87, 30.83], [-10.75, 1.43, 29.46], [-8.04, 4.25, 29.46], [-12.1, 5.69, 28.12], [-9.37, 2.84, 28.03], [-7.81, 1.41, 26.8], [-10.81, 4.24, 26.72], [-12.5, 3.06, 25.62], [-11.2, 0.73, 50.56], [-12.98, 4.84, 50.52], [-8.86, 2.08, 49.31], [-9.94, 3.53, 49.2]], "relaxed_positions_A": [[-13.07, 2.17, 7.05], [-11.44, 0.71, 7.04], [-11.44, 3.59, 8.02], [-13.07, 5.29, 8.17], [-13.07, 1.56, 9.49], [-11.44, 2.86, 9.93], [-13.07, 4.16, 10.4], [-13.07, 0.4, 11.68], [-11.44, 2.09, 11.8], [-11.44, 4.96, 12.89], [-13.07, 3.28, 13.01], [-13.07, 1.31, 14.29], [-11.44, 0.0, 14.77], [-13.07, 4.44, 15.24], [-13.07, 2.47, 16.52], [-11.44, 0.79, 16.64], [-11.44, 3.66, 17.73], [-13.07, 5.35, 17.85], [-13.07, 1.57, 19.13], [-11.44, 2.87, 19.61], [-13.11, 4.19, 20.08], [-13.07, 0.44, 21.24], [-11.48, 2.1, 21.46], [-11.45, 5.04, 22.46], [-13.05, 3.44, 22.56], [-11.73, 2.56, 24.23], [-11.4, 0.38, 24.21], [-13.78, 3.81, 25.0], [-9.8, 2.17, 7.05], [-8.17, 0.71, 7.04], [-8.17, 3.59, 8.02], [-9.8, 5.29, 8.17], [-9.8, 1.56, 9.49], [-8.17, 2.86, 9.93], [-9.8, 4.16, 10.4], [-9.8, 0.4, 11.68], [-8.17, 2.09, 11.8], [-8.17, 4.96, 12.89], [-9.8, 3.28, 13.01], [-9.8, 1.31, 14.29], [-8.17, 0.0, 14.77], [-9.8, 4.44, 15.24], [-9.8, 2.47, 16.52], [-8.17, 0.79, 16.64], [-8.17, 3.66, 17.73], [-9.8, 5.35, 17.85], [-9.8, 1.57, 19.13], [-8.17, 2.87, 19.61], [-9.81, 4.18, 20.02], [-9.77, 0.4, 21.32], [-8.15, 2.08, 21.45], [-8.18, 4.97, 22.48], [-9.8, 3.25, 22.91], [-9.63, 1.13, 23.66], [-8.12, 5.72, 24.45], [-10.07, 4.84, 25.31], [-6.54, 2.17, 7.05], [-4.9, 0.71, 7.04], [-4.9, 3.59, 8.02], [-6.54, 5.29, 8.17], [-6.54, 1.56, 9.49], [-4.9, 2.86, 9.93], [-6.54, 4.16, 10.4], [-6.54, 0.4, 11.68], [-4.9, 2.09, 11.8], [-4.9, 4.96, 12.89], [-6.54, 3.28, 13.01], [-6.54, 1.31, 14.29], [-4.9, 0.0, 14.77], [-6.54, 4.44, 15.24], [-6.54, 2.47, 16.52], [-4.9, 0.79, 16.64], [-4.9, 3.66, 17.73], [-6.54, 5.35, 17.85], [-6.54, 1.57, 19.13], [-4.9, 2.87, 19.61], [-6.53, 4.17, 20.05], [-6.55, 0.37, 21.25], [-4.93, 2.04, 21.45], [-4.97, 4.92, 22.6], [-6.59, 3.32, 22.56], [-5.51, 2.37, 24.47], [-5.17, 0.25, 24.4], [-7.74, 3.64, 24.67], [-3.27, 2.17, 7.05], [-1.63, 0.71, 7.04], [-1.63, 3.59, 8.02], [-3.27, 5.29, 8.17], [-3.27, 1.56, 9.49], [-1.63, 2.86, 9.93], [-3.27, 4.16, 10.4], [-3.27, 0.4, 11.68], [-1.63, 2.09, 11.8], [-1.63, 4.96, 12.89], [-3.27, 3.28, 13.01], [-3.27, 1.31, 14.29], [-1.63, 0.0, 14.77], [-3.27, 4.44, 15.24], [-3.27, 2.47, 16.52], [-1.63, 0.79, 16.64], [-1.63, 3.66, 17.73], [-3.27, 5.35, 17.85], [-3.27, 1.57, 19.13], [-1.63, 2.87, 19.61], [-3.26, 4.18, 20.07], [-3.26, 0.35, 21.42], [-1.61, 2.14, 21.5], [-1.45, 5.1, 22.69], [-3.41, 3.15, 22.89], [-3.39, 0.99, 23.71], [-1.8, 0.06, 24.55], [-2.39, 3.79, 24.89], [-16.34, 2.17, 7.05], [-14.71, 0.71, 7.04], [-14.71, 3.59, 8.02], [-16.34, 5.29, 8.17], [-0.0, 1.56, 9.49], [-14.71, 2.86, 9.93], [-16.34, 4.16, 10.4], [0.0, 0.4, 11.68], [-14.71, 2.09, 11.8], [-14.71, 4.96, 12.89], [0.0, 3.28, 13.01], [0.0, 1.31, 14.29], [-14.71, 0.0, 14.77], [0.0, 4.44, 15.24], [0.0, 2.47, 16.52], [-14.71, 0.79, 16.64], [-14.71, 3.66, 17.73], [0.0, 5.35, 17.85], [0.0, 1.57, 19.13], [-14.71, 2.87, 19.61], [-16.31, 4.2, 20.09], [-16.33, 0.44, 21.33], [-14.71, 2.15, 21.53], [-14.68, 5.22, 22.77], [-0.02, 3.37, 22.75], [-0.58, 1.9, 24.5], [-14.33, 0.01, 24.72], [-16.17, 5.02, 25.33], [-1.15, 5.69, 49.67], [-13.38, 1.34, 48.33], [-16.2, 4.35, 48.28], [-14.79, 5.7, 46.97], [-1.2, 2.88, 47.0], [-16.16, 1.43, 45.65], [-13.44, 4.28, 45.63], [-1.19, 5.7, 44.3], [-14.81, 2.89, 44.29], [-13.45, 1.42, 42.95], [-16.17, 4.3, 42.95], [-14.81, 5.7, 41.6], [-1.19, 2.88, 41.61], [-16.17, 1.42, 40.26], [-13.45, 4.3, 40.26], [-1.19, 5.7, 38.92], [-14.81, 2.88, 38.92], [-13.45, 1.42, 37.57], [-16.17, 4.3, 37.57], [-14.81, 5.7, 36.23], [-1.19, 2.88, 36.23], [-16.17, 1.42, 34.89], [-13.45, 4.3, 34.88], [-1.19, 5.7, 33.54], [-14.81, 2.88, 33.54], [-13.45, 1.42, 32.2], [-16.17, 4.3, 32.2], [-14.79, 5.71, 30.84], [-1.2, 2.88, 30.88], [-16.17, 1.45, 29.55], [-13.41, 4.29, 29.49], [-1.18, 5.69, 28.27], [-14.84, 2.94, 28.16], [-13.53, 1.38, 26.9], [-0.03, 4.22, 26.84], [-1.39, 2.75, 25.7], [-0.27, 0.75, 50.56], [-2.05, 4.86, 50.53], [-14.27, 2.1, 49.31], [-15.35, 3.55, 49.2], [-6.59, 5.69, 49.67], [-2.48, 1.34, 48.33], [-5.31, 4.35, 48.28], [-3.89, 5.7, 46.97], [-6.65, 2.88, 47.0], [-5.27, 1.43, 45.65], [-2.55, 4.28, 45.63], [-6.63, 5.7, 44.3], [-3.92, 2.89, 44.29], [-2.55, 1.42, 42.95], [-5.28, 4.3, 42.95], [-3.91, 5.7, 41.6], [-6.64, 2.88, 41.61], [-5.28, 1.42, 40.26], [-2.55, 4.3, 40.26], [-6.64, 5.7, 38.92], [-3.92, 2.88, 38.92], [-2.55, 1.42, 37.57], [-5.28, 4.3, 37.57], [-3.91, 5.7, 36.23], [-6.64, 2.88, 36.23], [-5.28, 1.42, 34.89], [-2.55, 4.3, 34.88], [-6.64, 5.7, 33.54], [-3.92, 2.88, 33.54], [-2.55, 1.42, 32.2], [-5.28, 4.3, 32.2], [-3.92, 5.7, 30.83], [-6.65, 2.9, 30.85], [-5.29, 1.46, 29.5], [-2.57, 4.23, 29.51], [-6.61, 5.71, 28.17], [-3.95, 2.88, 28.07], [-2.63, 1.19, 26.89], [-5.2, 4.47, 26.74], [-6.57, 2.97, 25.61], [-5.71, 0.75, 50.56], [-7.49, 4.86, 50.53], [-3.38, 2.1, 49.31], [-4.45, 3.55, 49.2], [-12.04, 5.69, 49.67], [-7.93, 1.34, 48.33], [-10.75, 4.35, 48.28], [-9.34, 5.7, 46.97], [-12.1, 2.88, 47.0], [-10.72, 1.43, 45.65], [-8.0, 4.28, 45.63], [-12.08, 5.7, 44.3], [-9.37, 2.89, 44.29], [-8.0, 1.42, 42.95], [-10.72, 4.3, 42.95], [-9.36, 5.7, 41.6], [-12.09, 2.88, 41.61], [-10.72, 1.42, 40.26], [-8.0, 4.3, 40.26], [-12.08, 5.7, 38.92], [-9.36, 2.88, 38.92], [-8.0, 1.42, 37.57], [-10.72, 4.3, 37.57], [-9.36, 5.7, 36.23], [-12.09, 2.88, 36.23], [-10.72, 1.42, 34.89], [-8.0, 4.3, 34.88], [-12.08, 5.7, 33.54], [-9.36, 2.88, 33.54], [-8.0, 1.42, 32.2], [-10.72, 4.3, 32.2], [-9.36, 5.7, 30.81], [-12.08, 2.88, 30.84], [-10.71, 1.46, 29.45], [-8.0, 4.28, 29.46], [-12.03, 5.67, 28.12], [-9.32, 2.86, 28.04], [-7.9, 1.37, 26.78], [-10.77, 4.22, 26.7], [-12.47, 3.03, 25.61], [-11.16, 0.75, 50.56], [-12.94, 4.86, 50.53], [-8.82, 2.1, 49.31], [-9.9, 3.55, 49.2]], "largest_force_eV_per_A": 0.049}, "notes_on_the_results": {"warnings": ["Si₃Ge's bare levels, and so the dipole, are those of its partly filled plane, and may be far from a real surface's. So may the line-up, where the crystals hardly bond.", "The joined cell has rearranged, moving an atom of O in Ca₂SnO₄ by 1.9 Å, and another search could end elsewhere.", "The crystals have begun to react or mix, and the values include that. These atoms have lost at least half of their shortest bonds to their own crystal, and are bonded to the other: 3 O of Ca₂SnO₄ (from Sn to Si).", "Alone, the slab of Si₃Ge has rearranged, moving an atom of Si by 2.0 Å. Its bare levels are that slab's, and the work is measured against it."]}, "run_times": ["structure search with the learned potential PET-MAD and D3 (260 atoms): 910 s on 16 vCPUs (AMD EPYC).", "r²SCAN+rVV10 potentials and edges of a bulk crystal in our DFT code, 2 runs (4 to 14 atoms): 4 to 17 s each on 16 vCPUs (AMD EPYC, Intel Xeon).", "HSE06 band edges of a bulk crystal in our DFT code, 2 runs (4 to 14 atoms): 7 to 13 s each on 16 vCPUs (AMD EPYC).", "r²SCAN+rVV10 relaxation of a slab in our DFT code, 8 runs (120 to 260 atoms): 109 to 3,784 s each on 16 vCPUs (AMD EPYC, Intel Xeon).", "r²SCAN+rVV10 single point of a slab in our DFT code, 7 runs (120 to 260 atoms): 51 to 739 s each on 16 vCPUs (AMD EPYC, Intel Xeon)."]}